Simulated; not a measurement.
{"formula": "Hf6C4P", "space_group": "Cmcm", "property": "Bader charges", "method": {"name": "r²SCAN, with Bader's analysis of the density", "program": "our DFT code", "known_error": "In our tests on over 100 crystals, our DFT code's and VASP's mean charges of an element differed by 0.01 e in the median, and by about 0.3 e at most, in perchlorates, where our DFT code's match a calculation with all the electrons."}, "notes": ["Sites are numbered by element in the order of the structure's list, and are given only where an element's atoms differ by 0.05 e or more.", "A Bader charge is not an oxidation state: in a salt it's usually smaller, and in an alloy it also counts how the atoms share the space.", "Our own script averages the atoms' charges, and gives any maximum of the density on a bond between two like atoms of a non-metal or metalloid to those atoms.", "Electrons between the atoms, as in an electride, count as an atom's unless the density has a maximum there.", "The values leave out spin–orbit coupling."], "values": {"mean_charges_e": {"Hf": 1.77, "C": -2.18, "P": -1.88}, "charges_of_unlike_sites_e": {"Hf1": 1.98, "Hf2": 1.42, "Hf3": 1.94, "Hf4": 1.67}, "mean_basin_volumes_Å3": {"Hf": 12.7, "C": 14.2, "P": 22.7}, "electrons_outside_the_atoms_per_formula_unit": 0.04}, "structure": {"cell": {"a": 3.349, "b": 10.926, "c": 17.055}, "sites": [["Hf", "4a", 0, 0, 0], ["Hf", "4c", 0, 0.1583, 0.25], ["Hf", "8f", 0, 0.2744, 0.5785], ["Hf", "8f", 0, 0.4611, 0.1535], ["C", "8f", 0, 0.0902, 0.1244], ["C", "8f", 0, 0.3612, 0.0405], ["P", "4c", 0, 0.8373, 0.25]], "relaxed_in": "r²SCAN", "starting_structure": "a guess, made by putting other elements into another crystal's structure, and relaxing or resizing it with learned potentials"}, "ground_state": {"method": "r²SCAN", "program": "our DFT code", "energy_above_hull_meV_per_atom": 0, "magnetic_order": "none"}, "notes_on_the_results": {"notes": ["The density has maxima away from the nuclei, whose 0.04 electrons per formula unit belong to no atom."]}, "run_times": {"this_property": ["Our DFT code, r²SCAN single point with Bader charges (22 atoms, 300 k-points): 73 s on 16 vCPUs (Intel Xeon)."]}}